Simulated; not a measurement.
{"formula": "Zr2GaP", "space_group": "Cmcm", "property": "orbital make-up of the electronic states", "method": {"name": "r²SCAN, with Löwdin's projections of the states", "program": "our DFT code", "known_error": "In our tests on 61 crystals, our DFT code and VASP agreed within 0.05 eV on a centre and 1 point on a share nine times in ten, but another choice of orbitals often changes a share by 10 to 60% of itself, and typically moves a centre by 0.1 eV, or by 0.3 for an early metal's d and 0.7 for a metal's p."}, "notes": ["Our DFT code projects the states on free atoms' orbitals, made orthogonal by Löwdin's method, and our own script averages over energy, so counts and shares are approximate.", "A shell's centre is the mean energy of the middle 80% of its filled states, over all its element's atoms, and its marks are the means around their 10% and 90% points. Its count includes its share of the bonds, so a formally empty shell has one too.", "Energies are from the Fermi level, and states are counted down to −17 eV. A shell may have gaps between its marks, so its centre is a mean and needn't be a level. Weight in a distant band can pull a mark far out, and the centre too.", "Densities of states are of both spins, and are converged to about 5%, except beside narrow peaks and in dips. Those at the Fermi level are averaged over about 0.1 eV, so beside a steep edge they take in its tail.", "The rest of the states lies in shells that aren't named, such as most elements' outer s, or in no orbital, as between the atoms. Most metals' empty p shells aren't projected on, so their neighbours' counts and shares take in part of that weight."], "values": {"filled_shells": {"Zr 4d": {"electrons_per_atom": 3.1, "centre_eV": -2.67, "lower_mark_eV": -6.9, "upper_mark_eV": -0.5}, "Ga 4s": {"electrons_per_atom": 1.1, "centre_eV": -6.83, "lower_mark_eV": -9.0, "upper_mark_eV": -3.7}, "Ga 4p": {"electrons_per_atom": 2.4, "centre_eV": -2.63, "lower_mark_eV": -6.6, "upper_mark_eV": -1.0}, "P 3p": {"electrons_per_atom": 3.8, "centre_eV": -4.04, "lower_mark_eV": -5.4, "upper_mark_eV": -2.6}}, "states_at_the_fermi_level_per_eV_per_atom": 0.39, "mean_states_per_eV_per_atom_in_ranges_from_the_fermi_level": {"−1.5 to 0 eV": 0.44, "−0.3 to 0 eV": 0.36, "0 to 0.3 eV": 0.43, "0 to 1.5 eV": 0.55}, "shares_at_the_fermi_level_percent": {"Zr 4d": 81, "Ga 4p": 9, "P 3p": 5, "the rest": 5}, "states_at_the_fermi_level_per_eV_per_atom_of_its_element": {"Zr 4d": 0.63, "Ga 4s": 0.006, "Ga 4p": 0.14, "P 3p": 0.085}}, "structure": {"cell": {"a": 3.856, "b": 20.653, "c": 3.808}, "sites": [["Zr", "4c", 0, 0.0673, 0.25], ["Zr", "4c", 0, 0.3131, 0.25], ["Ga", "4c", 0, 0.4569, 0.25], ["P", "4c", 0, 0.1892, 0.25]], "relaxed_in": "r²SCAN", "starting_structure": "a guess, made by putting other elements into another crystal's structure, and relaxing or resizing it with learned potentials"}, "ground_state": {"method": "r²SCAN", "program": "our DFT code", "energy_above_hull_meV_per_atom": 0, "magnetic_order": "none"}, "notes_on_the_results": {"notes": ["Within 1.5 eV of the Fermi level the density of states, per eV and atom and averaged over about 0.1 eV, is highest (0.80) at +0.65 eV. Within 1.5 eV of the Fermi level it is lowest (0.31) at −0.70 eV."]}, "run_times": {"this_property": ["Our DFT code, r²SCAN single point with density of states (8 atoms, 9×9×9 k-mesh, 17×17×17 k-mesh for the density of states): 33 s on 16 vCPUs (AMD EPYC)."]}}